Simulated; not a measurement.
{"material": "I222 Ag₂BaSnS₄(001) on P2₁/c La₂SiO₅(100)", "family": "junctions of semiconductors and insulators", "design": {"substrate": "La2SiO5", "film": "Ag2BaSnS4", "fit": 1}, "method": "One abrupt interface between two stoichiometric slabs in vacuum, at 0 K, with the film strained to the substrate. Indices are on the axes of each space group's standard setting. Each crystal was relaxed beforehand in r²SCAN+rVV10 in VASP. The learned potential PET-MAD ranked its faces and endings, and with D3 chose the arrangement, and but for magnetic metals and some other magnets set the film's thinning and inner displacements and each slab's far face, which DFT holds as they are. r²SCAN+rVV10 in our DFT code (PAW, 480 eV, dipole correction) relaxed up to 6 Å on each side of the interface, and the same atoms of each slab alone, for up to three pairs of endings. The values are those of the pair with the highest work of separation less the cost of its two cuts, which is the potential's less what the bare slabs gain in DFT. Band edges are those of the unstrained bulk crystals in HSE06, plus any spin–orbit shift from r²SCAN in VASP, lined up by the atoms' potentials in each slab's middle, and followed to the interface along any field there.", "check_against_measurements": {"summary": "The valence offsets were compared with published measurements on 103 pairs, whatever face was measured, and the conduction offsets on 40, many of them derived from measured gaps. They were 0.91 and 0.93 eV off (root mean square). Half of the valence offsets were within 0.38 eV, but 19 missed by over 1 eV, and the worst by 3.9 eV. Sorted afterwards, those with a face that is said to be made neutral by a partly filled plane, or with a warning of a field, did no better than predicting no change, and those with a gap of over 6 eV were about 1.2 eV off. The work and the dipole are unchecked. About a fifth of the library was added after this comparison: most of its magnets, ordered alloys and semimetals, every crystal of over 24 atoms, and those with Pr, Nd or a noble gas.", "properties": {"valence offset": {"bar": "missed, with a mean error in a change of 0.92 eV, against a bar of 0.35 and 1.76 for predicting no change", "least_change_taken_as_resolved": "0.95 eV"}, "conduction offset": {"bar": "missed, with a mean error in a change of 0.70 eV, against a bar of 0.35 and 1.42 for predicting no change", "least_change_taken_as_resolved": "0.95 eV"}}}, "warnings": ["Only those faces of La₂SiO₅ that have small cells were tried, so it may have one of lower energy.", "Nothing tests how far the two crystals would react in time, or whether this interface could be grown. Other faces, endings or oxygen contents can give very different values."], "caution": "Some of these results are doubtful; see the notes after them.", "substrate": {"formula": "La2SiO5", "space_group": "P2_1/c", "lattice_lengths_A": [9.279, 7.502, 7.012], "face": "(100)", "cells_in_the_ending": 1, "outer_planes_before_relaxing": "La₂O₂, O₂ at 0.4 Å, Si₂O₂ at 1.0 Å, O₄ at 2.6 Å", "on_the_relaxed_bare_face": "each element's outermost atom lies at a depth of 0.0 Å for O, 0.1 Å for La and 0.6 Å for Si", "hse06_gap_eV": 6.24, "r2scan_rvv10_gap_without_spin_orbit_coupling_eV": 5.07, "spin_orbit_coupling_included": true, "bare_ionisation_energy_eV": 6.05, "bare_electron_affinity_eV": -0.2}, "film": {"formula": "Ag2BaSnS4", "space_group": "I222", "lattice_lengths_A": [6.845, 7.15, 8.089], "face": "(001)", "cells_in_the_ending": 1, "outer_planes_before_relaxing": "AgS₂, BaSn at 1.5 Å, AgS₂ at 3.0 Å", "on_the_relaxed_bare_face": "each element's outermost atom lies at a depth of 0.0 Å for S, 0.1 Å for Ag, 1.2 Å for Sn and 1.4 Å for Ba", "note": "The lattice lengths are the unstrained crystal's, and the bare levels the strained film's.", "hse06_gap_eV": 1.32, "r2scan_rvv10_gap_without_spin_orbit_coupling_eV": 0.72, "spin_orbit_coupling_included": true, "bare_ionisation_energy_eV": 5.05, "bare_electron_affinity_eV": 3.73}, "fit": "1 cell of Ag₂BaSnS₄(001) on 1 of La₂SiO₅(100), with [100] along [001], in 52.6 Å² and 144 atoms; the film is strained by +4.9% and +2.4% in the plane and −3.0% along its normal", "values": {"valence_offset_eV": 2.08, "conduction_offset_eV": -2.85, "work_of_separation_J_per_m2": 0.66, "shortest_distance_across_A": 2.53, "interface_dipole_eV": 1.08, "alignment": "straddling (type I), with the lower conduction edge in Ag₂BaSnS₄ and the higher valence edge in Ag₂BaSnS₄"}, "standard_errors": {}, "definitions": {"valence_offset_eV": "The film's valence edge less the substrate's.", "conduction_offset_eV": "The film's conduction edge less the substrate's.", "work_of_separation_J_per_m2": "The energy to part the interface into two relaxed slabs, with the film still strained.", "shortest_distance_across_A": "The shortest distance between an atom of the substrate and one of the film.", "interface_dipole_eV": "How far joining raises the film's levels against the substrate's, from where a common vacuum level puts them."}, "search": ["the learned potential PET-MAD, with D3's dispersion, relaxed 32 placings, and has a work of separation of 0.65 J/m² for this one", "La₂SiO₅ ends, before relaxing and in one cell of its face, in La₂O₂, O₂ at 0.4 Å, Si₂O₂ at 1.0 Å, O₄ at 2.6 Å", "Ag₂BaSnS₄ ends, before relaxing and in one cell of its face, in AgS₂, BaSn at 1.5 Å, AgS₂ at 3.0 Å", "Ag₂BaSnS₄ is chiral, and the search may have laid it in either hand"], "other_endings": [], "bonding": "shortest distance across 2.53 Å (Ba–O, the film's atom first); contacts within 1.17 times their covalent radii and 0.7 Å of both atoms' shortest: Ba–O 1.9 per nm² at 2.53 Å, S–La 5.7 per nm² at 3.10–3.50 Å, Ag–La 1.9 per nm² at 3.34 Å", "structure": {"cell_A": [[7.012, 0.0, 0.0], [0.0, 7.502, 0.0], [0.0, 0.0, 64.0]], "symbols": "O O La La O O Si Si O O O O O O La La La La O O O O O O Si Si O O La La O O O O La La O O Si Si O O O O O O La La La La O O O O O O Si Si O O La La O O O O La La O O Si Si O O O O O O La La La La O O O O O O Si Si O O La La O O Ag S S Ba Sn S S Ag Ag S S Ba Sn S S Ag Ag S S Ba Sn S S Ag Ag S S Ba Sn S S Ag Ag S S Ba Sn S S Ag Ag S S Ba Sn S S Ag", "substrate_atoms": 96, "positions_from_the_learned_potential_A": [[3.19, 2.06, 7.76], [6.69, 1.68, 7.77], [3.08, 4.42, 7.74], [6.58, 6.83, 7.73], [5.38, 4.18, 7.72], [1.88, 7.06, 7.72], [3.0, 0.57, 8.35], [6.5, 3.17, 8.35], [0.81, 4.18, 8.38], [4.32, 7.07, 8.38], [2.75, 0.82, 9.99], [6.26, 2.93, 10.0], [3.13, 4.63, 9.99], [6.64, 6.61, 9.99], [0.79, 4.69, 10.87], [4.3, 6.56, 10.87], [4.02, 2.74, 11.12], [0.52, 1.01, 11.11], [1.76, 2.82, 12.0], [5.26, 0.93, 12.0], [2.02, 6.49, 12.07], [5.53, 4.76, 12.07], [4.12, 3.22, 13.58], [0.61, 0.53, 13.58], [1.83, 6.92, 13.63], [5.33, 4.34, 13.63], [6.6, 3.47, 14.21], [3.09, 0.28, 14.21], [1.92, 2.6, 14.43], [5.43, 1.15, 14.43], [1.59, 5.65, 14.59], [5.09, 5.61, 14.59], [0.29, 1.86, 16.22], [3.79, 1.89, 16.22], [6.96, 4.91, 16.38], [3.46, 6.35, 16.38], [2.29, 4.03, 16.59], [5.79, 7.22, 16.59], [0.05, 0.58, 17.17], [3.55, 3.17, 17.17], [4.77, 4.28, 17.22], [1.26, 6.97, 17.22], [6.86, 0.99, 18.75], [3.36, 2.76, 18.75], [0.12, 4.7, 18.8], [3.62, 6.55, 18.8], [4.86, 4.69, 19.7], [1.36, 6.57, 19.7], [1.06, 2.82, 19.9], [4.57, 0.94, 19.9], [5.81, 2.8, 20.79], [2.3, 0.95, 20.79], [6.07, 6.51, 20.85], [2.57, 4.74, 20.85], [1.16, 3.22, 22.37], [4.66, 0.53, 22.37], [5.88, 6.92, 22.43], [2.37, 4.34, 22.43], [3.64, 3.47, 23.0], [0.13, 0.28, 23.0], [5.97, 2.6, 23.22], [2.47, 1.15, 23.22], [5.64, 5.65, 23.38], [2.13, 5.61, 23.38], [4.34, 1.86, 25.01], [0.83, 1.89, 25.01], [4.0, 4.91, 25.17], [0.5, 6.35, 25.17], [6.34, 4.03, 25.39], [2.83, 7.22, 25.39], [4.1, 0.58, 25.97], [0.59, 3.17, 25.97], [1.8, 4.28, 26.02], [5.31, 6.97, 26.02], [3.92, 1.02, 27.52], [0.38, 2.76, 27.53], [4.18, 4.66, 27.57], [0.64, 6.5, 27.56], [1.89, 4.72, 28.55], [5.39, 6.49, 28.47], [5.13, 2.81, 28.72], [1.61, 0.9, 28.65], [2.79, 2.77, 29.56], [6.31, 0.89, 29.54], [3.15, 6.61, 29.46], [6.68, 4.71, 29.83], [5.12, 3.2, 31.16], [1.59, 0.31, 31.05], [2.89, 6.78, 31.11], [6.42, 4.21, 31.4], [0.49, 3.09, 31.94], [4.11, 0.19, 31.7], [2.84, 2.9, 31.85], [6.36, 0.76, 31.83], [2.65, 5.26, 31.59], [6.25, 5.47, 32.41], [3.08, 4.98, 56.24], [1.14, 3.59, 56.28], [5.02, 6.38, 56.28], [3.07, 1.23, 54.87], [6.58, 4.98, 55.08], [0.97, 6.39, 53.65], [5.17, 3.57, 53.65], [3.08, 4.99, 53.37], [6.58, 1.22, 52.55], [4.5, 7.33, 52.4], [1.64, 2.62, 52.4], [6.58, 4.98, 51.05], [3.07, 1.23, 51.05], [4.52, 2.62, 49.7], [1.63, 7.32, 49.7], [6.58, 1.22, 49.57], [3.08, 4.97, 48.61], [1.01, 3.58, 48.48], [5.13, 6.37, 48.49], [3.07, 1.23, 47.13], [6.58, 4.98, 47.13], [1.01, 6.37, 45.78], [5.14, 3.57, 45.78], [3.08, 4.97, 45.64], [6.58, 1.22, 44.69], [4.52, 7.33, 44.56], [1.63, 2.62, 44.56], [6.58, 4.98, 43.21], [3.07, 1.23, 43.21], [4.52, 2.62, 41.86], [1.63, 7.32, 41.86], [6.58, 1.22, 41.72], [3.08, 4.97, 40.77], [1.01, 3.58, 40.64], [5.13, 6.37, 40.64], [3.07, 1.23, 39.29], [6.58, 4.98, 39.29], [0.95, 6.44, 37.93], [5.21, 3.52, 37.92], [3.08, 4.97, 37.75], [6.54, 1.18, 37.81], [4.51, 7.23, 36.77], [1.66, 2.72, 36.76], [6.54, 5.22, 34.96], [3.14, 1.24, 35.51], [4.72, 2.59, 34.27], [1.55, 0.09, 34.14], [6.83, 1.62, 35.05]], "relaxed_positions_A": [[3.19, 2.06, 7.76], [6.69, 1.68, 7.77], [3.08, 4.42, 7.74], [6.58, 6.83, 7.73], [5.38, 4.18, 7.72], [1.88, 7.06, 7.72], [3.0, 0.57, 8.35], [6.5, 3.17, 8.35], [0.81, 4.18, 8.38], [4.32, 7.07, 8.38], [2.75, 0.82, 9.99], [6.26, 2.93, 10.0], [3.13, 4.63, 9.99], [6.64, 6.61, 9.99], [0.79, 4.69, 10.87], [4.3, 6.56, 10.87], [4.02, 2.74, 11.12], [0.52, 1.01, 11.11], [1.76, 2.82, 12.0], [5.26, 0.93, 12.0], [2.02, 6.49, 12.07], [5.53, 4.76, 12.07], [4.12, 3.22, 13.58], [0.61, 0.53, 13.58], [1.83, 6.92, 13.63], [5.33, 4.34, 13.63], [6.6, 3.47, 14.21], [3.09, 0.28, 14.21], [1.92, 2.6, 14.43], [5.43, 1.15, 14.43], [1.59, 5.65, 14.59], [5.09, 5.61, 14.59], [0.29, 1.86, 16.22], [3.79, 1.89, 16.22], [6.96, 4.91, 16.38], [3.46, 6.35, 16.38], [2.29, 4.03, 16.59], [5.79, 7.22, 16.59], [0.05, 0.58, 17.17], [3.55, 3.17, 17.17], [4.77, 4.28, 17.22], [1.26, 6.97, 17.22], [6.86, 0.99, 18.75], [3.36, 2.76, 18.75], [0.12, 4.7, 18.8], [3.62, 6.55, 18.8], [4.86, 4.69, 19.7], [1.36, 6.57, 19.7], [1.06, 2.82, 19.9], [4.57, 0.94, 19.9], [5.81, 2.8, 20.79], [2.3, 0.95, 20.79], [6.07, 6.51, 20.85], [2.57, 4.74, 20.85], [1.16, 3.22, 22.37], [4.66, 0.53, 22.37], [5.88, 6.92, 22.43], [2.37, 4.34, 22.43], [3.64, 3.47, 23.0], [0.13, 0.28, 23.0], [5.97, 2.6, 23.22], [2.47, 1.15, 23.22], [5.64, 5.65, 23.38], [2.13, 5.61, 23.38], [4.34, 1.86, 25.01], [0.83, 1.89, 25.01], [4.0, 4.91, 25.17], [0.5, 6.35, 25.17], [6.34, 4.03, 25.39], [2.83, 7.22, 25.39], [4.1, 0.58, 25.97], [0.59, 3.17, 25.97], [1.8, 4.28, 26.02], [5.31, 6.97, 26.02], [3.92, 1.01, 27.53], [0.38, 2.77, 27.55], [4.18, 4.65, 27.61], [0.64, 6.52, 27.59], [1.89, 4.71, 28.53], [5.39, 6.51, 28.46], [5.14, 2.82, 28.74], [1.62, 0.9, 28.66], [2.8, 2.78, 29.57], [6.32, 0.89, 29.56], [3.14, 6.6, 29.49], [6.7, 4.7, 29.86], [5.14, 3.19, 31.2], [1.6, 0.34, 31.08], [2.89, 6.79, 31.13], [6.42, 4.22, 31.43], [0.49, 3.13, 32.06], [4.1, 0.21, 31.73], [2.85, 2.89, 31.84], [6.35, 0.76, 31.84], [2.65, 5.28, 31.65], [6.24, 5.49, 32.43], [3.08, 4.97, 56.27], [1.14, 3.58, 56.31], [5.02, 6.37, 56.31], [3.07, 1.23, 54.9], [6.59, 4.97, 55.11], [0.98, 6.38, 53.68], [5.18, 3.56, 53.68], [3.09, 4.98, 53.4], [6.59, 1.22, 52.58], [4.51, 7.33, 52.43], [1.65, 2.61, 52.43], [6.59, 4.97, 51.08], [3.08, 1.22, 51.08], [4.53, 2.61, 49.73], [1.64, 7.32, 49.73], [6.59, 1.22, 49.59], [3.08, 4.97, 48.64], [1.02, 3.57, 48.51], [5.14, 6.37, 48.51], [3.08, 1.22, 47.16], [6.58, 4.97, 47.16], [1.02, 6.36, 45.81], [5.14, 3.57, 45.81], [3.08, 4.97, 45.67], [6.59, 1.21, 44.72], [4.52, 7.32, 44.59], [1.64, 2.61, 44.59], [6.59, 4.97, 43.24], [3.08, 1.22, 43.24], [4.53, 2.61, 41.89], [1.64, 7.32, 41.89], [6.59, 1.22, 41.75], [3.08, 4.97, 40.8], [1.02, 3.57, 40.67], [5.14, 6.37, 40.67], [3.08, 1.22, 39.32], [6.58, 4.97, 39.31], [0.96, 6.43, 37.98], [5.21, 3.51, 37.98], [3.08, 4.96, 37.78], [6.56, 1.18, 37.81], [4.53, 7.22, 36.82], [1.65, 2.7, 36.78], [6.59, 5.14, 34.91], [3.13, 1.21, 35.54], [4.69, 2.57, 34.32], [1.54, 0.05, 34.2], [6.79, 1.54, 35.05]], "largest_force_eV_per_A": 0.013}, "notes_on_the_results": {"warnings": ["The joined cell has rearranged, moving an atom of Ag in Ag₂BaSnS₄ by 1.2 Å, and another search could end elsewhere."]}, "run_times": ["structure search with the learned potential PET-MAD and D3 (144 atoms): 389 s on 16 vCPUs (AMD EPYC).", "r²SCAN+rVV10 potentials and edges of a bulk crystal in our DFT code, 2 runs (8 to 32 atoms): 7 to 19 s each on 16 vCPUs (AMD EPYC, Intel Xeon).", "HSE06 band edges of a bulk crystal in our DFT code (32 atoms): 12 s on 60 vCPUs (AMD EPYC).", "HSE06 band edges of a bulk crystal in our DFT code (8 atoms): 9 s on 16 vCPUs (AMD EPYC).", "r²SCAN+rVV10 relaxation of a slab in our DFT code, 3 runs (48 to 144 atoms): 49 to 649 s each on 16 vCPUs (Intel Xeon).", "r²SCAN+rVV10 single point of a slab in our DFT code, 3 runs (48 to 144 atoms): 96 to 1,048 s each on 16 vCPUs (Intel Xeon)."]}